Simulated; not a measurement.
{"subject": "Segregation of P to the Σ19 (331)[1-10] symmetric tilt boundary of Cu (fcc)", "series": ["Guests at the Σ19 (331)[1-10] symmetric tilt boundary of Cu (fcc), in which the guest changes", "P at the grain boundaries of Cu (fcc), in which the boundary changes", "P at the Σ19 (331)[1-10] symmetric tilt boundary of fcc metals, in which the host changes"], "method": "Plane-wave PAW r²SCAN, at a cutoff of 450 eV, with no spin–orbit coupling, zero-point energy or entropy. The periodic cell has 224 sites and one guest for every 1.11 nm² of the boundary, 10.1 Å from its images. Its size is fixed, and its second boundary, whose atoms are held, is 11.7 Å away. The learned potential PET-MAD proposed forms at the boundary from 66 starts. r²SCAN relaxed 7 of those forms, mostly the likeliest to be lowest. The perfect crystal, in a cell of 108 sites, was searched likewise. The starts had the guest both on sites and in holes, and an atom that it replaces goes to the perfect crystal. A guest beside a vacancy wasn't tried, and a large one may lie lower there. Relaxations ran to 0.015 eV/Å, looser than the program's default, on 4 k-points with a Gaussian smearing of 0.25 eV. Each energy is a single point on 24 k-points, at a smearing of 0.15 eV, with a search for lower electronic states, extrapolated to no smearing. In those the program solves a few k-points and interpolates to the rest, which isn't its default, and the search's trials take a coarser mesh. The other cells' meshes are about as dense. The other methods are such single points on r²SCAN's lowest structures, scaled to their own volume of Cu: PBEsol (360 eV, lengths × 0.9964) and RPBE (360 eV, lengths × 1.0269). Neighbours are an element's atoms up to 1.25 times as far as its nearest. A segregation energy is a form's energy less that of the guest's lowest form in the perfect crystal, so a negative one means that the boundary binds it. Whether the guest would dissolve or precipitate isn't tested.", "known_errors": "In our tests on 14 cases in metals, twice the area moved the lowest segregation energy by 0.04 eV on average (6% of the mean size, and at most 0.20 eV), and the change in the work of separation by 0.05 eV on average (5% of the mean size, and at most 0.39 eV). Harder searches on other potentials found a form over 0.05 eV lower, in the bulk or at the boundary, in none of 40 random cases, and on the faces in 1 of 40.", "lab_check": "This sort missed its lab check, of segregation energies in metals. Differences between guests' enthalpies in one metal were off by 0.43 eV, or 139% of their measured size. The median of three of our higher-energy boundaries stood for a polycrystal. Ours is the lowest site's energy at 0 K, while a measurement is made hot, and averages over many sites.", "clean_boundary": {"method": "r²SCAN", "crystal": "fcc", "sigma": 19, "disorientation_deg": 26.53, "energy_J_m2": 0.893, "excess_volume_A": 0.22, "work_of_separation_J_m2": 2.73, "roomiest_hole_radius_A": 2.01, "roomiest_hole_radius_in_the_bulk_A": 1.79, "repeat_in_coincidence_cells": 2, "found_by": "A search of 4,883 trials on interatomic potentials, ranked by the learned PET-MAD, varied the grains' slide, the boundary's number of atoms and its repeat, at the crystal's composition. r²SCAN relaxed the lowest candidates, and this is the lowest of those that ended soundly, or the simplest that ties with it. Another form lies within 3% of its energy."}, "doubts": ["Some of these results are doubtful; see the notes after them."], "in_the_perfect_crystal": [{"form": "in place of Cu", "r²SCAN": {"site_without_the_guest": {"neighbours": "12 Cu at a mean 2.53 Å", "Voronoi_volume_A3": 11.4}, "guest_to_neighbours_A": {"Cu": [2.53, 2.53, 2.53, 2.53, 2.53, 2.53, 2.53, 2.53, 2.53, 2.53, 2.53, 2.53]}, "guest_Voronoi_volume_A3": 11.4, "largest_move_of_the_host_A": 0.03, "guest_Bader_charge_e": -0.57}}], "at_the_boundary": [{"form": "in place of Cu, 0.9 Å from the plane", "such_places_per_nm2": 7.18, "r²SCAN": {"site_without_the_guest": {"neighbours": "10 Cu at a mean 2.48 Å", "Voronoi_volume_A3": 11.9}, "guest_to_neighbours_A": {"Cu": [2.36, 2.39, 2.39, 2.4, 2.41, 2.41, 2.48, 2.48, 2.56, 2.57]}, "guest_Voronoi_volume_A3": 11.4, "largest_move_of_the_host_A": 0.12, "guest_Bader_charge_e": -0.57, "segregation_energy_eV": -0.53}}, {"form": "interstitial, on the plane", "such_places_per_nm2": 7.18, "r²SCAN": {"nearest_site_of_the_clean_cell_A": 1.94, "guest_to_neighbours_A": {"Cu": [2.18, 2.23, 2.23, 2.23, 2.26, 2.27, 2.34, 2.34]}, "guest_Voronoi_volume_A3": 10.0, "largest_move_of_the_host_A": 0.25, "guest_Bader_charge_e": -0.53, "segregation_energy_eV": -0.52}}, {"form": "in place of Cu, 1.1 Å from the plane", "such_places_per_nm2": 7.18, "r²SCAN": {"site_without_the_guest": {"neighbours": "11 Cu at a mean 2.47 Å", "Voronoi_volume_A3": 11.2}, "guest_to_neighbours_A": {"Cu": [2.37, 2.38, 2.42, 2.42, 2.42, 2.43, 2.45, 2.52, 2.53, 2.55, 2.57]}, "guest_Voronoi_volume_A3": 11.0, "largest_move_of_the_host_A": 0.06, "guest_Bader_charge_e": -0.58, "segregation_energy_eV": -0.43}}, {"form": "in place of Cu, 1.7 Å from the plane (the roomiest site)", "such_places_per_nm2": 7.18, "r²SCAN": {"site_without_the_guest": {"neighbours": "10 Cu at a mean 2.51 Å", "Voronoi_volume_A3": 12.4}, "guest_to_neighbours_A": {"Cu": [2.33, 2.37, 2.45, 2.45, 2.46, 2.46, 2.53, 2.54, 2.54, 2.55]}, "guest_Voronoi_volume_A3": 11.7, "largest_move_of_the_host_A": 0.15, "guest_Bader_charge_e": -0.56, "segregation_energy_eV": -0.41}}, {"form": "in place of Cu, on the plane", "such_places_per_nm2": 7.18, "r²SCAN": {"site_without_the_guest": {"neighbours": "11 Cu at a mean 2.56 Å", "Voronoi_volume_A3": 12.4}, "guest_to_neighbours_A": {"Cu": [2.33, 2.42, 2.42, 2.42, 2.44, 2.44, 2.51, 2.51, 2.68, 2.91]}, "guest_Voronoi_volume_A3": 11.9, "largest_move_of_the_host_A": 0.17, "guest_Bader_charge_e": -0.54, "segregation_energy_eV": -0.36}}, {"form": "in place of Cu, 1.8 Å from the plane", "such_places_per_nm2": 7.18, "r²SCAN": {"site_without_the_guest": {"neighbours": "11 Cu at a mean 2.51 Å", "Voronoi_volume_A3": 11.7}, "guest_to_neighbours_A": {"Cu": [2.39, 2.39, 2.43, 2.43, 2.49, 2.5, 2.5, 2.54, 2.55, 2.56, 2.56]}, "guest_Voronoi_volume_A3": 11.4, "largest_move_of_the_host_A": 0.09, "guest_Bader_charge_e": -0.58, "segregation_energy_eV": -0.34}}, {"form": "in place of Cu, 2.7 Å from the plane (the tightest site)", "such_places_per_nm2": 7.18, "r²SCAN": {"site_without_the_guest": {"neighbours": "12 Cu at a mean 2.51 Å", "Voronoi_volume_A3": 11.1}, "guest_to_neighbours_A": {"Cu": [2.41, 2.42, 2.42, 2.42, 2.42, 2.44, 2.45, 2.5, 2.5, 2.56, 2.56, 2.93]}, "guest_Voronoi_volume_A3": 10.8, "largest_move_of_the_host_A": 0.12, "guest_Bader_charge_e": -0.55, "segregation_energy_eV": -0.08}}], "lowest_form": {"segregation_energy_eV": {"r²SCAN": -0.53, "PBEsol": -0.5}, "agreement": "The methods agree on the sign. In r²SCAN and PBEsol the boundary binds the guest. They span 0.03 eV, or 6% of the largest."}, "cohesion": {"method": "The cell is parted at the weakest cut that was found for the clean boundary (others may be as weak) by 13 Å of vacuum, with a dipole correction, and relaxed. The change in the work of separation is the guest's energy on the faces less that in its lowest form at the boundary (Rice and Wang's measure), so a positive one strengthens it and a negative one embrittles it. This is ideal brittle parting, with no plasticity, and it matters only as far as the guest gathers there. r²SCAN relaxed 3 of the potential's forms on the faces.", "lab_check": "This sort passed its lab check, of the sign of a guest's effect on cohesion in metals. Most of those measurements are loose, and the size of the change is unchecked.", "with_the_guest_in_its_lowest_form_on_or_just_under_either_face": {"form": "in place of Cu, in the outermost plane of a face", "r²SCAN": {"site_without_the_guest": {"neighbours": "7 Cu at a mean 2.48 Å"}, "guest_to_neighbours_A": {"Cu": [2.37, 2.39, 2.39, 2.46, 2.46, 2.47, 2.47]}, "largest_move_of_the_host_A": 0.1, "guest_Bader_charge_e": -0.58, "change_in_work_function_eV": 0.06, "segregation_energy_eV": -1.42}, "change_in_work_of_separation_eV_per_guest": {"r²SCAN": -0.89, "PBEsol": -0.78}, "at_this_coverage": {"r²SCAN": {"J_m2": -0.13, "percent_of_the_clean_work": -4.7}}, "agreement": "The methods agree on the sign. In r²SCAN and PBEsol it lowers the work of separation of the boundary. They span 0.11 eV, or 12% of the largest."}, "with_the_guest_left_where_that_cut_finds_it": "the same form"}, "structure": {"about": "The lowest form at the boundary, relaxed in r²SCAN, in Å, from the guest outwards. The boundary is normal to z.", "cell": [[10.113, 0.0, 0.0], [5.057, 11.021, 0.0], [0.0, 0.0, 23.415]], "atoms": "P 0.00 0.00 0.00; Cu 0.00 -0.41 -2.33; Cu -1.25 0.21 2.03; Cu 1.25 0.21 2.03; Cu 1.25 -1.94 -0.68; Cu -1.25 -1.94 -0.68; Cu 0.00 2.18 1.03; Cu 1.26 1.67 -1.33; Cu -1.27 1.67 -1.32; Cu 2.56 -0.03 0.03; Cu -2.57 -0.03 0.03; Cu 0.00 -1.81 2.80; Cu 2.55 -0.43 -2.37; Cu -2.56 -0.43 -2.37; Cu -0.01 -3.39 1.00; Cu -2.55 2.21 1.07; Cu 2.55 2.20 1.07; Cu -0.01 3.81 -0.73; Cu 0.00 1.58 3.68; Cu -2.53 -1.77 2.76; Cu 2.53 -1.77 2.76; Cu 0.00 -3.84 -1.67; Cu 1.26 -2.41 -3.26; Cu -1.26 -2.41 -3.26; Cu 1.26 1.03 -3.92; Cu -1.27 1.02 -3.92; Cu 2.52 -3.34 0.97; Cu -2.53 -3.34 0.97; Cu 3.79 0.25 2.09; Cu -3.79 0.25 2.09; Cu 3.79 -1.99 -0.74; Cu -3.80 -1.99 -0.74; Cu 3.79 1.67 -1.35; Cu -3.80 1.67 -1.35; Cu 0.00 3.05 -3.12; Cu 2.52 3.79 -0.73; Cu -2.53 3.79 -0.73; Cu -1.25 3.48 2.77; Cu 1.26 3.48 2.77; Cu -1.26 -0.42 4.47; Cu 1.26 -0.42 4.47; Cu -2.51 1.58 3.68; Cu 2.51 1.58 3.68; Cu 2.51 -3.84 -1.68; Cu -2.51 -3.84 -1.68; Cu 0.00 -0.99 -4.83; Cu 2.52 3.04 -3.12; Cu -2.53 3.04 -3.12; Cu -5.06 -0.05 0.05; Cu -1.27 -3.92 3.33; Cu 1.27 -3.92 3.33; Cu 1.26 -5.22 -0.09; Cu -1.27 -5.22 -0.09; Cu 3.79 1.03 -3.93; Cu 2.53 -0.99 -4.85; Cu -3.80 1.03 -3.93; Cu -2.53 -0.99 -4.85; Cu 3.79 -2.43 -3.27; Cu -3.80 -2.43 -3.27; Cu -5.06 -0.43 -2.35; Cu 5.06 2.19 1.07; Cu 0.00 5.39 1.92; Cu 0.00 -2.52 5.15; Cu 1.27 5.14 -2.48; Cu -1.27 5.14 -2.48; Cu 3.79 3.48 2.80; Cu -3.79 -0.42 4.49; Cu 3.79 -0.42 4.49; Cu -5.06 -1.76 2.76; Cu 0.00 -4.43 -4.12; Cu 0.00 2.46 -5.56; Cu -5.06 -3.33 0.97; Cu -1.26 3.05 5.27; Cu 1.26 3.05 5.27; Cu 0.00 1.04 6.13; Cu -2.53 5.38 1.92; Cu 2.53 5.38 1.93; Cu -2.53 -2.52 5.13; Cu 2.53 -2.51 5.13; Cu 5.05 3.79 -0.72; Cu -3.79 -3.91 3.32; Cu -3.79 -5.20 -0.10; Cu 5.06 1.59 3.71; Cu 1.26 0.44 -6.42; Cu -1.27 0.44 -6.42; Cu 2.52 -4.43 -4.13; Cu -2.53 -4.43 -4.13; Cu 2.53 2.47 -5.56; Cu -2.53 2.46 -5.56; Cu -5.06 -3.87 -1.70; Cu 1.26 -2.99 -5.77; Cu -1.26 -2.99 -5.78; Cu 0.00 5.06 4.35; Cu 5.05 3.05 -3.13; Cu -2.53 1.04 6.14; Cu 2.53 1.04 6.14; Cu 1.26 4.53 -4.85; Cu -1.27 4.53 -4.85; Cu 3.79 5.14 -2.47; Cu -1.26 -1.01 6.85; Cu 1.27 -1.01 6.85; Cu -5.06 -0.99 -4.85; Cu -2.52 5.05 4.35; Cu 2.53 5.05 4.35; Cu 3.79 3.04 5.29; Cu 3.79 0.44 -6.42; Cu -3.79 0.44 -6.42; Cu 0.00 -1.56 -7.36; Cu -3.79 -3.00 -5.78; Cu -1.27 -4.53 5.93; Cu 1.27 -4.53 5.93; Cu 5.06 5.35 1.93; Cu -5.06 -2.51 5.13; Cu 3.79 4.53 -4.85; Cu 6.33 3.48 2.80; Cu -5.06 -4.44 -4.14; Cu -3.79 -1.02 6.86; Cu 3.79 -1.02 6.86; Cu 5.05 2.47 -5.56; Cu 2.53 -1.56 -7.36; Cu -2.53 -1.56 -7.36; Cu 5.06 1.04 6.15; Cu -6.32 -3.91 3.32; Cu 0.00 -3.08 7.58; Cu 0.00 4.49 6.85; Cu -6.33 -5.20 -0.10; Cu 0.00 1.89 -7.99; Cu 0.00 -5.01 -6.58; Cu -1.26 2.49 7.79; Cu 1.26 2.49 7.79; Cu 1.26 3.92 -7.22; Cu -1.27 3.92 -7.22; Cu -3.79 -4.53 5.93; Cu 5.06 5.05 4.36; Cu 6.31 5.14 -2.47; Cu -2.53 -3.08 7.57; Cu 2.53 -3.08 7.57; Cu -2.53 4.49 6.86; Cu 2.53 4.49 6.86; Cu 2.53 1.89 -7.99; Cu -2.53 1.89 -7.99; Cu 0.00 0.48 8.59; Cu 2.53 -5.01 -6.59; Cu -2.53 -5.01 -6.59; Cu 6.33 3.04 5.28; Cu 2.53 0.48 8.59; Cu -2.53 0.48 8.59; Cu -3.79 2.49 7.79; Cu 3.79 2.49 7.79; Cu -1.26 0.01 -8.94; Cu 1.26 0.01 -8.94; Cu 3.79 3.92 -7.22; Cu -5.06 -1.56 -7.36; Cu -6.32 -3.00 -5.78; Cu 6.32 4.53 -4.85; Cu -1.26 -3.63 -8.39; Cu 1.26 -3.63 -8.39; Cu 1.26 -1.60 9.23; Cu -1.26 -1.60 9.23; Cu -5.06 -3.08 7.57; Cu 5.06 4.48 6.86; Cu 5.06 1.89 -7.99; Cu -5.06 -5.01 -6.59; Cu -3.79 0.01 -8.94; Cu 3.79 0.01 -8.94; Cu -6.32 -4.53 5.93; Cu -3.79 -3.63 -8.39; Cu 1.26 -5.10 8.43; Cu -1.26 -5.10 8.43; Cu 0.00 -1.90 -9.78; Cu 5.06 0.48 8.60; Cu 3.79 -1.60 9.23; Cu -3.79 -1.60 9.23; Cu 0.00 3.94 9.37; Cu -1.26 3.21 -9.60; Cu 1.26 3.21 -9.60; Cu -2.53 -1.90 -9.78; Cu 2.53 -1.90 -9.78; Cu 6.32 3.92 -7.22; Cu 0.00 5.24 -8.97; Cu 2.53 3.94 9.37; Cu -2.53 3.94 9.37; Cu -3.79 -5.09 8.43; Cu 0.00 -3.63 10.00; Cu 1.26 1.87 10.40; Cu -1.26 1.87 10.40; Cu -2.53 5.24 -8.97; Cu 2.53 5.24 -8.97; Cu 0.00 1.32 -10.66; Cu 3.79 3.21 -9.60; Cu 2.53 -3.63 10.00; Cu -2.53 -3.63 10.00; Cu 0.00 -0.27 10.98; Cu -2.53 1.32 -10.66; Cu 2.53 1.32 -10.66; Cu -6.32 -3.63 -8.39; Cu -5.06 -1.90 -9.78; Cu 3.79 1.87 10.40; Cu -3.79 1.87 10.40; Cu -2.53 -0.27 10.98; Cu 2.53 -0.27 10.98; Cu 5.06 3.94 9.37; Cu 0.00 -4.19 -10.74; Cu 5.06 5.24 -8.97; Cu -6.32 -5.09 8.43; Cu -5.06 -3.63 10.00; Cu -2.53 -4.19 -10.74; Cu 2.53 -4.19 -10.74; Cu 5.06 1.32 -10.66; Cu -1.26 -2.30 11.61; Cu 1.26 -2.30 11.61; Cu 6.32 3.21 -9.60; Cu -5.06 -0.27 10.98; Cu 0.00 3.61 -11.63; Cu -1.26 -5.50 10.95; Cu 1.26 -5.50 10.95; Cu -3.79 -2.30 11.61; Cu 3.79 -2.30 11.61; Cu -2.53 3.61 -11.63; Cu 2.53 3.61 -11.63; Cu -5.06 -4.19 -10.74; Cu -3.79 -5.50 10.95; Cu 5.06 3.61 -11.63; Cu -6.32 -5.50 10.95"}, "notes_on_the_results": {"doubts": ["In RPBE, at the boundary, there's no value. Another form or spin state lies over 0.05 eV below r²SCAN's lowest there, in that method."]}, "run_times": ["relaxations with the learned potential PET-MAD, which propose the guest's sites, 3 runs (108 to 224 atoms): 177 to 710 s each on 16 vCPUs (AMD EPYC, Intel Xeon).", "r²SCAN relaxation, 4 runs (108 to 109 atoms): 95 to 243 s each on 8 vCPUs (AMD EPYC).", "r²SCAN single point, with a search for lower electronic states, in the DFT code (108 atoms): 354 s on 16 vCPUs (AMD EPYC).", "r²SCAN single point, with a search for lower electronic states, in the DFT code, 2 runs (108 to 224 atoms): 32 to 93 s each on one H200.", "PBEsol stresses of the perfect crystal, for its lattice, in the DFT code (1 atoms): 4 s on 16 vCPUs (AMD EPYC).", "PBEsol single point, with a search for lower electronic states, in the DFT code, 2 runs (108 atoms): 319 to 472 s each on 8 vCPUs (AMD EPYC).", "RPBE stresses of the perfect crystal, for its lattice, in the DFT code (1 atoms): 5 s on 16 vCPUs (AMD EPYC).", "RPBE single point, with a search for lower electronic states, in the DFT code, 2 runs (108 atoms): 466 to 474 s each on 8 vCPUs (AMD EPYC).", "r²SCAN relaxation, 10 runs (224 to 225 atoms): 172 to 418 s each on 16 vCPUs (AMD EPYC, Intel Xeon, Intel Xeon 6975P-C).", "r²SCAN single point, with a search for lower electronic states, in the DFT code (224 atoms): 1,087 s on 32 vCPUs (AMD EPYC).", "r²SCAN single point, with a search for lower electronic states, in the DFT code, 8 runs (224 to 225 atoms): 66 to 96 s each on one H100.", "PBEsol single point, with a search for lower electronic states, in the DFT code, 2 runs (224 atoms): 37 to 51 s each on one H100.", "PBEsol single point, with a search for lower electronic states, in the DFT code, 2 runs (224 atoms): 33 to 48 s each on one H200.", "RPBE single point, with a search for lower electronic states, in the DFT code, 2 runs (224 atoms): 34 to 47 s each on one H100.", "RPBE single point, with a search for lower electronic states, in the DFT code, 2 runs (224 atoms): 34 to 49 s each on one H200.", "r²SCAN relaxation, 4 runs (224 to 225 atoms): 16 to 18 s each on one H100."]}